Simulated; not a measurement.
{"formula": "La6FeSn2S14", "space_group": "P3", "property": "Bader charges", "method": {"name": "r²SCAN, with Bader's analysis of the density", "program": "our DFT code", "known_error": "In our tests on over 100 crystals, our DFT code's and VASP's mean charges of an element differed by 0.01 e in the median, and by about 0.3 e at most, in perchlorates, where our DFT code's match a calculation with all the electrons."}, "notes": ["Sites are numbered by element in the order of the structure's list, and are given only where an element's atoms differ by 0.05 e or more.", "A Bader charge is not an oxidation state: in a salt it's usually smaller, and in an alloy it also counts how the atoms share the space.", "Our own script averages the atoms' charges, and gives any maximum of the density on a bond between two like atoms of a non-metal or metalloid to those atoms.", "The values leave out spin–orbit coupling.", "The remaining notes are on the crystal's structure and ground state.", "r²SCAN can choose the wrong magnetic order, or give one to a crystal that really has none."], "caution": "The crystal's structure or ground state is in some doubt; see the notes after the results.", "structure": {"cell": {"a": 10.328, "c": 6.065}, "sites": [["La", "3d", 0.1347, 0.3548, 0], ["La", "3d", 0.3567, 0.2232, 0.5001], ["Fe", "1a", 0, 0, 0.2815], ["Sn", "1b", "1/3", "2/3", 0.4216], ["Sn", "1c", "2/3", "1/3", 0.927], ["S", "1b", "1/3", "2/3", 0.8097], ["S", "1c", "2/3", "1/3", 0.3145], ["S", "3d", 0.0914, 0.2419, 0.5124], ["S", "3d", 0.0912, 0.5741, 0.2573], ["S", "3d", 0.2408, 0.1472, 0.0477], ["S", "3d", 0.5145, 0.0913, 0.7628]], "relaxed_in": "r²SCAN", "starting_structure": "a guess, made by putting other elements into a known structure and scaling its cell"}, "values": {"mean_charges_e": {"La": 1.95, "Fe": 1.09, "Sn": 1.6, "S": -1.14}, "charges_of_unlike_sites_e": {"S1": -1.09, "S2": -1.08, "S3": -1.24, "S4": -1.06, "S5": -1.23, "S6": -1.07}, "mean_basin_volumes_Å3": {"La": 20.9, "Fe": 11.6, "Sn": 16.8, "S": 27.9}}, "ground_state": {"method": "r²SCAN", "program": "our DFT code", "energy_above_hull_meV_per_atom": 1, "magnetic_order": "ferromagnetic", "kind_of_order_is_decided_in_this_method": false}, "notes_on_the_results": {"notes": ["The remaining notes are on the crystal's structure and ground state.", "The magnetic order is undecided, since the lowest states are too close to rank with confidence.", "A distortion to a lower symmetry strains the crystal by up to 0.5% and shifts atoms by up to 0.05 Å, which is averaged out in the structure that is given.", "Without a U, the gap in r²SCAN of a compound with moments on an open d shell can be several times too narrow."]}, "run_times": {"this_property": ["Our DFT code, r²SCAN single point with Bader charges (23 atoms, 72 k-points, spin-polarised): 3.4 min on 16 vCPUs (AMD EPYC)."]}}